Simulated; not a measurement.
{"film": "amorphous In–Ga–Zn oxide (In:Ga:Zn = 2:2:1)", "defect": "an added N₂ molecule", "method": "Plane-wave PAW DFT in our DFT code, at the one k-point (¼, ¼, ¼) and at the film's own fixed lattice. r²SCAN found the structures, with the middle of a smooth cutoff at 330 eV in the searches and then at 540 eV. HSE06, DD-PBE0 and HISS are single points at those structures, at 510 eV. DD-PBE0 has 1/ε∞ = 0.278 of exact exchange, by the film's calculated ε∞, and HISS is a double range-separated hybrid. An even number of electrons was relaxed without spin, and then tested for a lower magnetic state in r²SCAN, but not in the hybrids. \"HSE06, relaxed\" is no single point, but has each structure converged again in HSE06. At each charge DFT relaxed starting structures about the site. Where a first round of those gave a form of the wanted sort, with an even number of electrons, a learned potential proposed more. The lowest form of that sort was taken, which needn't be the lowest in the cell. Where hops were searched, it then settled, step by step, into any lower minimum that it reaches with its charge kept, either over less than 0.2 eV or, if that minimum is no hop away, by a way no higher than its lowest hop. The film wasn't annealed about it. Only whole, neutral N₂ was searched. The first starts lay within about 3.5 Å of the chosen O, and were followed wherever they relaxed to. No dispersion correction was added, which would lower a molecule's energy in the film. Its turning and rattling are treated as harmonic vibrations, which is crude in a wide void. A hop moves the defect by over 1.5 Å, or changes which anions are bonded to each other. It keeps its charge all the way, and in r²SCAN has a barrier back of at least 0.15 eV. Ways on which the charge leaves for a band weren't aimed at, and don't count. A hop may only cross the void that it's in, and leaving that can take several times as much, so the lowest doesn't show how mobile it is. It starts beside its cell's widest void, so the barriers to leaving that are probably higher than those between narrower places. A hop's barrier is r²SCAN's highest saddle over the start, with no zero-point energy or correction for images. Where it has several, those within 0.1 eV of that one were tested too, and some lower ones, as where its prefactor is large. Its rate adds the waiting time over any of them that lengthens the wait by a quarter or more in some method. An untested one may still be the slowest. A rate is along that one way, and counts no time in any minimum but the start. A hop's end may fall further. A single hop may be undone, so these aren't the activation energies of diffusion. Rates are from harmonic transition-state theory with quantum modes and no thermal expansion, times Skodje and Truhlar's tunnelling factor for a parabolic barrier. A prefactor is one saddle's rate divided by exp(−barrier/kT), so it includes the zero-point energy, which the barrier leaves out. Every method's rate has r²SCAN's prefactor, in which any other mode within 15 cm⁻¹ of zero counts as 15. A hop is a site's lowest of its sort in r²SCAN, even where the defect would sooner ionise. A site has no value where none of that sort was converged, and may have none where its search suggests a lower one, so those that have one needn't be typical. Nor has it one in a method in which the hop is shallow, with a filled level at its start or a counted saddle over the conduction edge or within 0.3 eV of it. Of a site's hops that end with the same sort of bonds among anions, only the lowest counts, and none does where a lower way was left unjoined. Two sites that lead to one form and hop count once. Each quantity is over the sites that have it in all the methods shown, if there are at least four, and a method that lacks over a fifth of its sites isn't shown. Any groups are by the metals about the defect's anion at the start.", "film's_making": "The film is modelled by 8 cubic, periodic and stoichiometric cells of 168 atoms, with no surface and no hydrogen of their own. A learned potential cooled each from a melt, at 10 K/ps from 1,900 to 700 K, at no pressure. r²SCAN relaxed the cells to zero pressure, though a cube keeps a shear stress of about 1 GPa, and aged them: it put a vacancy (neutral, and +2) or a proton at each O, or a hydride beside each metal atom, relaxed, undid that and relaxed again, and kept any form that was over 0.04 eV lower with no O–O or metal–metal bond. A wider search can still find lower ones. A sputtered or ALD film isn't made so, and its structure may differ.", "known_errors": {"hops": "At 14 sites of seven such defects in two compositions, r²SCAN's search was repeated with about twice the starts and paths. Two, of F and Cl in an O's place, found lower starts and hadn't ended. Of the others' 14 lowest barriers, eight stayed within 0.05 eV, and six fell, by 3 to 23%, so a lower hop is often missed. Converged again in cells four times as large, in r²SCAN at the lower cutoff, 13 barriers moved by 0.06 eV (root mean square; 4% of their mean), and one of them by about 20%. Another, which moves 26 atoms, didn't converge there. At the same structures, 94 r²SCAN barriers, none of them O₂'s, differed in VASP by 0.05 eV (root mean square; 4% of their mean), and the oxide ion's by 9%. Against the RPA at the same structures, 131 barriers of F, Cl, N₂ and the oxide ion differed by 8% in r²SCAN, 4% in HSE06, 5% in DD-PBE0 and 14% in HISS (root mean squares, over their mean of 1.3 eV). These defects' prefactors weren't tested, and nor was the harmonic approximation."}, "lab_check": {"hops": "We know of no measured barrier or rate that is surely this defect's, so these values are unchecked."}, "density_g/cm³": 5.88, "sites": "8 in 8 cells, each an O that was chosen beside its cell's widest void", "of_which_are_in_a_lower_form_of_their_cell,_to_which_the_defect_led,_and_needn't_be_typical": 1, "sites_at_which_a_hop_was_found,_by_charge": {"0": 8}, "the barrier of the lowest hop found at charge 0 (N₂ moves to another place), in eV": {"sites": 6, "mean": {"r²SCAN": 1.29, "HSE06": 1.35, "DD-PBE0": 1.36, "HISS": 1.45, "HSE06, relaxed": 1.35}, "standard_deviation": {"r²SCAN": 0.36, "HSE06": 0.39, "DD-PBE0": 0.39, "HISS": 0.41, "HSE06, relaxed": 0.39}, "least": {"r²SCAN": 0.92, "HSE06": 0.86, "DD-PBE0": 0.85, "HISS": 0.84, "HSE06, relaxed": 0.85}, "most": {"r²SCAN": 1.81, "HSE06": 1.87, "DD-PBE0": 1.86, "HISS": 1.88, "HSE06, relaxed": 1.88}, "note": "Those that have it needn't be typical."}, "log10 of the rate per second of the lowest hop found at charge 0 (N₂ moves to another place), at 100 °C": {"sites": 6, "mean": {"r²SCAN": -4.9, "HSE06": -5.7, "DD-PBE0": -5.9, "HISS": -7.0, "HSE06, relaxed": -5.7}, "standard_deviation": {"r²SCAN": 5.2, "HSE06": 5.6, "DD-PBE0": 5.6, "HISS": 5.8, "HSE06, relaxed": 5.6}}, "log10 of the rate per second of the lowest hop found at charge 0 (N₂ moves to another place), at 250 °C": {"sites": 6, "mean": {"r²SCAN": 0.1, "HSE06": -0.5, "DD-PBE0": -0.6, "HISS": -1.4, "HSE06, relaxed": -0.4}, "standard_deviation": {"r²SCAN": 3.8, "HSE06": 4.1, "DD-PBE0": 4.1, "HISS": 4.2, "HSE06, relaxed": 4.1}}, "log10 of the rate per second of the lowest hop found at charge 0 (N₂ moves to another place), at 400 °C": {"sites": 6, "mean": {"r²SCAN": 2.9, "HSE06": 2.4, "DD-PBE0": 2.3, "HISS": 1.7, "HSE06, relaxed": 2.5}, "standard_deviation": {"r²SCAN": 3.1, "HSE06": 3.3, "DD-PBE0": 3.3, "HISS": 3.3, "HSE06, relaxed": 3.3}}}